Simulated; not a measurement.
{"formula": "Ag3TaF8", "space_group": "C2/c", "property": "elastic stiffness", "method": {"name": "r²SCAN, from the stresses under strains of about 1% with the atoms relaxed, at 0 K", "program": "dft", "known_error": "In our tests of r²SCAN on semiconductors and insulators without moments, the bulk modulus was typically 6% from the measured one (167 crystals), and the shear modulus 4%, mostly too high (57)."}, "notes": ["The constants are the independent ones, in Voigt's notation, with x along a and y in the plane of a and b.", "The first three moduli are a polycrystal's, as Hill's means of Reuss's and Voigt's bounds, and they give the sound speeds and the Debye temperature. The hydrostatic bulk modulus is a single crystal's, in the limit of zero pressure. The minimum conductivity is Cahill's estimate of what vibrations alone would carry in the same solid fully disordered, at high temperature, and isn't the crystal's.", "An elastically stable crystal can still have unstable vibrations.", "The values leave out spin–orbit coupling.", "The remaining notes are on the crystal's structure and ground state.", "r²SCAN puts Cu's and Ag's filled d levels too high, so such a compound's gap is typically 1 to 2 eV too narrow, and can close."], "caution": "Some of these results are doubtful; see the notes after them.", "values": {"bulk_modulus_GPa": 56.3, "shear_modulus_GPa": 6.1, "young_modulus_GPa": 17.8, "poisson_ratio": 0.45, "elastically_stable": true, "elastic_constants_GPa": {"C11": 80.4, "C12": 51.5, "C13": 63.8, "C22": 57.0, "C23": 64.5, "C33": 92.2, "C44": 8.3, "C55": 17.2, "C66": 3.7, "C15": 7.1, "C25": 10.6, "C35": 11.2, "C46": 4.5}, "density_g_per_cm3": 6.64, "hydrostatic_bulk_modulus_GPa": 47.0, "bulk_modulus_bounds_GPa": [47.0, 65.5], "shear_modulus_bounds_GPa": [3.1, 9.2], "universal_anisotropy_index": 10, "bulk_over_shear_modulus": 9.16, "young_moduli_along_x_y_z_GPa": [31.9, 10.0, 18.3], "linear_compressibilities_along_x_y_z_per_TPa": [3.32, 26.2, -8.3], "longitudinal_sound_speed_km_per_s": 3.12, "transverse_sound_speed_km_per_s": 0.96, "mean_sound_speed_km_per_s": 1.1, "debye_temperature_K": 136, "minimum_lattice_thermal_conductivity_W_per_m_K": 0.49}, "structure": {"cell": {"a": 11.876, "b": 5.303, "c": 11.787, "beta": 117.79}, "sites": [["Ag", "4c", 0.25, 0.25, 0], ["Ag", "8f", 0.1394, 0.2176, 0.5912], ["Ta", "4e", 0, 0.3478, 0.25], ["F", "8f", 0.0501, 0.4404, 0.9104], ["F", "8f", 0.0659, 0.1473, 0.1534], ["F", "8f", 0.1501, 0.1544, 0.384], ["F", "8f", 0.1532, 0.4434, 0.7778]], "relaxed_in": "r²SCAN", "starting_structure": "a guess, made by putting other elements into another crystal's structure, and relaxing or resizing it with learned potentials"}, "ground_state": {"method": "r²SCAN", "program": "dft", "energy_above_hull_meV_per_atom": 0, "magnetic_order": "none"}, "notes_on_the_results": {"notes": ["The crystal is so anisotropic that its polycrystal's moduli are only a rough guide. The stiffness against a strain in the proportions ε₄ = −0.6, ε₆ = 1 is so near zero that a small error could make the crystal unstable.", "With so soft a strain, the shear modulus, and all that follows from that, is rough."]}, "run_times": {"this_property": ["r²SCAN relaxation in a fixed cell for the elastic constants, 9 runs (24 atoms, 64 k-points): from 16 s to 32 s (both of those: 5 steps) on 16 vCPUs, summing to 3.2 min."]}}